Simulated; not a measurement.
{"film": "amorphous In–Zn oxide (In:Zn = 1:3)", "defect": "one added F", "series": "Added F atoms in amorphous In–Zn oxide (In:Zn = 1:3), from site to site", "method": "Plane-wave PAW DFT in our DFT code, at the one k-point (¼, ¼, ¼) and at the film's own fixed lattice. r²SCAN found the structures, with the middle of a smooth cutoff at 330 eV in the searches and then at 540 eV. HSE06, DD-PBE0 and HISS are single points at those structures, at 510 eV. DD-PBE0 has 1/ε∞ = 0.252 of exact exchange, by the film's calculated ε∞, and HISS is a double range-separated hybrid. An even number of electrons was relaxed without spin, and then tested for a lower magnetic state in r²SCAN, but not in the hybrids. \"HSE06, relaxed\" is no single point, but has each structure converged again in HSE06. At each charge DFT relaxed starting structures about the site. Where a first round of those gave a form of the wanted sort, with an even number of electrons, a learned potential proposed more. The lowest form of that sort was taken, which needn't be the lowest in the cell. Where hops were searched, it then settled, step by step, into any lower minimum that it reaches with its charge kept, either over less than 0.2 eV or, if that minimum is no hop away, by a way no higher than its lowest hop. The film wasn't annealed about it. Only the ion F⁻ was searched, between the film's atoms or in the place of an O that it pushes out. The first starts lay within about 3.5 Å of the chosen O, and were followed wherever they relaxed to. A hop moves the defect by over 1.5 Å, or changes which anions are bonded to each other. It keeps its charge all the way, and in r²SCAN has a barrier back of at least 0.15 eV. Ways on which the charge leaves for a band weren't aimed at, and don't count. A move of under 2.5 Å counts only if the ion both loses a metal and gains one. Changing places with an O was hardly searched. A hop may only cross the void that it's in, and leaving that can take several times as much, so the lowest doesn't show how mobile it is. A hop's barrier is r²SCAN's highest saddle over the start, with no zero-point energy or correction for images. Where it has several, those within 0.1 eV of that one were tested too, and some lower ones, as where its prefactor is large. Its rate adds the waiting time over any of them that lengthens the wait by a quarter or more in some method. An untested one may still be the slowest. A rate is along that one way, and counts no time in any minimum but the start. A hop's end may fall further. A single hop may be undone, so these aren't the activation energies of diffusion. Climbing-image nudged elastic bands (NEBs) ran towards the likeliest neighbouring minima. A saddle was sought at each hump, and any that converged was relaxed down both sides, until saddles, or NEBs with no hump, joined the two ends, or a few rounds had run. The lowest hops found are given, with each sort of end in turn. Rates are from harmonic transition-state theory with quantum modes and no thermal expansion, times Skodje and Truhlar's tunnelling factor for a parabolic barrier. A prefactor is one saddle's rate divided by exp(−barrier/kT), so it includes the zero-point energy, which the barrier leaves out. Every method's rate has r²SCAN's prefactor, in which any other mode within 15 cm⁻¹ of zero counts as 15. The modes are the whole cell's, at the lower cutoff. Structures and charges are r²SCAN's. A way that was still unjoined after a few rounds of NEBs was dropped, unless those put it under every joined hop, in which case more were run. In, Ga and Zn count as bonded to O, F or N within 2.65, 2.35 and 2.5 Å, and to Cl within 0.35 more. Two anions are bonded within 2.1 Å, or 2.3 with Cl. A metal's count of O leaves out an added O₂. Its bond to O is broken or made if it passes that length by 0.15 Å on both sides.", "film's_making": "The film is modelled by 7 cubic, periodic and stoichiometric cells of 153 atoms, with no surface and no hydrogen of their own. A learned potential cooled each from a melt, at 30 K/ps from 1,900 to 700 K, at no pressure. Most compositions were cooled more slowly, but those like this one then tend to crystallise. 3 more of this film's cells were dropped for beginning to crystallise. r²SCAN relaxed the cells to zero pressure, though a cube keeps a shear stress of about 1 GPa, and aged them: it put a vacancy (neutral, and +2) or a proton at each O, or a hydride beside each metal atom, relaxed, undid that and relaxed again, and kept any form that was over 0.04 eV lower with no O–O or metal–metal bond. A wider search can still find lower ones. A sputtered or ALD film isn't made so, and its structure may differ.", "known_errors": "At 14 sites of seven such defects in two compositions, r²SCAN's search was repeated with about twice the starts and paths. Two, of F and Cl in an O's place, found lower starts and hadn't ended. Of the others' 14 lowest barriers, eight stayed within 0.05 eV, and six fell, by 3 to 23%, so a lower hop is often missed. Converged again in cells four times as large, in r²SCAN at the lower cutoff, 13 barriers moved by 0.06 eV (root mean square; 4% of their mean), and one of them by about 20%. Another, which moves 26 atoms, didn't converge there. At the same structures, 94 r²SCAN barriers, none of them O₂'s, differed in VASP by 0.05 eV (root mean square; 4% of their mean), and the oxide ion's by 9%. Against the RPA at the same structures, 131 barriers of F, Cl, N₂ and the oxide ion differed by 8% in r²SCAN, 4% in HSE06, 5% in DD-PBE0 and 14% in HISS (root mean squares, over their mean of 1.3 eV). These defects' prefactors weren't tested, and nor was the harmonic approximation.", "lab_check": "We know of no measured barrier or rate that is surely this defect's, so these values are unchecked.", "cell": {"atoms": "In18 Zn54 O81", "side_Å": 12.35, "film's_density_g/cm³": 6.03}, "site": "cell 1, site 129, an O that was chosen at random, apart from its cell's others", "charges": [{"charge": "−1", "start": {"it_is": "a fluoride ion", "its_anions": [{"atom": "F", "its_metals_(and_how_many_O_each_has)": "Zn at 1.96 Å (3 O), Zn at 2.05 Å (4 O)", "Bader_charge_e": -0.8}]}, "search": "42 relaxations at neighbouring places, 29 NEBs and 27 saddles, some of which may be the same", "hops": [{"hop": "F moves to another place", "its_move_Å": 2.41, "its_metals": {"kept": "Zn", "lost": "Zn", "gained": "Zn2"}, "saddles_on_the_way": 3, "at_the_highest": "a rearrangement on the way", "film's_change": {"furthest_move": "F by 2.41 Å", "move_over_0.5_Å": "1 F, 4 O and 1 In", "bonds_broken": "1 In–O and 2 Zn–O", "bonds_made": "3 Zn–O"}, "saddle": {"its_unstable_mode_moves_most": "O", "its_anions": [{"atom": "F", "its_metals_(and_how_many_O_each_has)": "Zn at 1.99 Å (4 O), Zn at 2.17 Å (4 O), Zn at 2.47 Å (4 O)", "Bader_charge_e": -0.81}], "moving_O's_metals": "Zn at 1.90 Å (4 O), In at 2.08 Å (4 O), Zn at 2.14 Å (5 O)", "atoms_within_3.5_Å_of_the_moving_O_xyz": "O 0.00 0.00 0.00; Zn 0.72 1.64 -0.64; In 1.26 -1.65 -0.12; Zn -1.90 0.76 0.62; Zn 1.78 0.34 1.76; Zn -0.95 -1.39 1.91; O 0.99 -1.57 1.93; O -0.59 2.65 0.38; O -2.38 -1.31 0.43; O 2.50 1.46 0.27; O 0.16 -2.59 -1.54; O -1.55 0.45 2.58; Zn -1.69 -2.75 -0.64; O 1.28 1.80 -2.48; Zn -0.13 -1.34 -3.06", "imaginary_wavenumber_cm⁻¹": 71}, "end": {"it_is": "a fluoride ion", "its_anions": [{"atom": "F", "its_metals_(and_how_many_O_each_has)": "Zn at 2.00 Å (4 O), Zn at 2.29 Å (4 O), Zn at 2.50 Å (4 O)", "Bader_charge_e": -0.82}]}, "end_over_the_start_eV": {"r²SCAN": 0.16, "HSE06": 0.14, "DD-PBE0": 0.14, "HISS": 0.09, "HSE06, relaxed": 0.14}, "barrier_eV": {"r²SCAN": 0.31, "HSE06": 0.27, "DD-PBE0": 0.28, "HISS": 0.28, "HSE06, relaxed": 0.27}, "barrier's_range_across_methods": {"eV": 0.04, "percent_of_their_mean": 13}, "zero-point_change_eV": 0.0, "rates": {"100 °C": {"prefactor_THz": 2.2, "log10_of_the_rate_per_second": {"r²SCAN": 8.2, "HSE06": 8.6, "DD-PBE0": 8.6, "HISS": 8.5, "HSE06, relaxed": 8.6}, "range_in_decades": 0.5}, "250 °C": {"prefactor_THz": 2.3, "log10_of_the_rate_per_second": {"r²SCAN": 9.4, "HSE06": 9.7, "DD-PBE0": 9.7, "HISS": 9.6, "HSE06, relaxed": 9.7}, "range_in_decades": 0.4}, "400 °C": {"prefactor_THz": 2.3, "log10_of_the_rate_per_second": {"r²SCAN": 10.0, "HSE06": 10.3, "DD-PBE0": 10.3, "HISS": 10.2, "HSE06, relaxed": 10.3}, "range_in_decades": 0.3}}}, {"hop": "F moves to another place", "its_move_Å": 3.94, "its_metals": {"kept": "none", "lost": "Zn2", "gained": "Zn2"}, "saddles_on_the_way": 2, "film's_change": {"furthest_move": "F by 3.94 Å", "move_over_0.5_Å": "1 F, 3 O and 1 Zn", "bonds_broken": "1 In–O and 4 Zn–O", "bonds_made": "4 Zn–O"}, "saddle": {"its_unstable_mode_moves_most": "F", "its_anions": [{"atom": "F", "its_metals_(and_how_many_O_each_has)": "Zn at 1.94 Å (4 O), Zn at 2.04 Å (4 O)", "Bader_charge_e": -0.79}], "atoms_within_3.5_Å_of_the_moving_F_xyz": "F 0.00 0.00 0.00; Zn -0.77 1.68 -0.59; Zn -1.47 -0.93 1.06; O 2.26 -0.15 -0.95; O -2.39 0.79 0.61; Zn 2.48 0.72 0.75; Zn 0.56 -2.71 -0.81; O -1.32 -2.59 -0.03; O -0.13 -1.41 2.57; O 0.80 2.50 -1.69; O 1.69 0.89 2.48; In 1.84 0.94 -2.55; Zn 0.06 0.35 3.42; O -2.15 1.82 -2.04", "imaginary_wavenumber_cm⁻¹": 70}, "end": {"it_is": "a fluoride ion", "its_anions": [{"atom": "F", "its_metals_(and_how_many_O_each_has)": "Zn at 1.97 Å (4 O), Zn at 2.00 Å (4 O)", "Bader_charge_e": -0.79}]}, "end_over_the_start_eV": {"r²SCAN": 0.4, "HSE06": 0.43, "DD-PBE0": 0.43, "HISS": 0.48, "HSE06, relaxed": 0.42}, "barrier_eV": {"r²SCAN": 0.8, "HSE06": 0.77, "DD-PBE0": 0.77, "HISS": 0.73, "HSE06, relaxed": 0.78}, "barrier's_range_across_methods": {"eV": 0.06, "percent_of_their_mean": 8}, "zero-point_change_eV": 0.02, "rates": {"100 °C": {"prefactor_THz": 3.5, "log10_of_the_rate_per_second": {"r²SCAN": 1.8, "HSE06": 2.2, "DD-PBE0": 2.2, "HISS": 2.7, "HSE06, relaxed": 2.1}, "range_in_decades": 0.9}, "250 °C": {"prefactor_THz": 3.9, "log10_of_the_rate_per_second": {"r²SCAN": 4.9, "HSE06": 5.2, "DD-PBE0": 5.2, "HISS": 5.6, "HSE06, relaxed": 5.1}, "range_in_decades": 0.6}, "400 °C": {"prefactor_THz": 4.1, "log10_of_the_rate_per_second": {"r²SCAN": 6.7, "HSE06": 6.9, "DD-PBE0": 6.9, "HISS": 7.1, "HSE06, relaxed": 6.8}, "range_in_decades": 0.5}}}], "barriers_of_the_other_hops_that_were_found,_in_r²SCAN_at_the_lower_cutoff_eV": [1.92, 1.94], "notes": ["While its hops were searched, it settled 0.19 eV under the first search's lowest form, in r²SCAN, and they start from there.", "r²SCAN's search also met a minimum 0.12 eV under the start, with the defect 4.2 Å away and 7 of the atoms moved by over 0.5 Å."]}], "note_on_the_runs": "A run of rough relaxations has up to four, with the time of all and the steps of the longest.", "run_times": ["rough r²SCAN relaxations of a search, in our DFT code, 12 runs (154 atoms): 114 to 2,031 s each on 4 vCPUs (AMD EPYC, Intel Xeon).", "rough r²SCAN bands, with their saddles and descents, in our DFT code, 29 runs (154 atoms): 352 to 7,553 s each on 4 vCPUs (AMD EPYC, Intel Xeon).", "r²SCAN saddle search and single point, in our DFT code, 2 runs (154 atoms): 260 to 306 s each on 8 vCPUs (Intel Xeon).", "single points in HSE06, DD-PBE0, HISS, with the search for lower states, in our DFT code, 4 runs (154 atoms): 36 to 62 s each on one H100.", "HSE06 saddle search and single point, in our DFT code, 2 runs (154 atoms): 23 to 25 s each on one H100.", "r²SCAN relaxation and single point, in our DFT code, 2 runs (154 atoms): 119 to 196 s each on 8 vCPUs (AMD EPYC, Intel Xeon).", "HSE06 relaxation and single point, in our DFT code, 2 runs (154 atoms): 20 to 23 s each on one H100.", "the whole cell's rough r²SCAN force constants, by finite differences, in our DFT code, 5 runs (154 atoms): 155 to 182 s each on one H100.", "single points in r²SCAN, HSE06, DD-PBE0, HISS, with the search for lower states, in our DFT code, 3 runs (154 atoms): 38 to 78 s each on one H100."]}